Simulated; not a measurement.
{"formula": "Rb2PaAt6", "space_group": "Fm-3m", "property": "Bader charges", "method": {"name": "r²SCAN+rVV10, with Bader's analysis of the density", "program": "our DFT code", "known_error": "In our tests on over 100 crystals, our DFT code's and VASP's mean charges of an element differed by 0.01 e in the median, and by about 0.3 e at most, in perchlorates, where our DFT code's match a calculation with all the electrons."}, "notes": ["A Bader charge is not an oxidation state: in a salt it's usually smaller, and in an alloy it also counts how the atoms share the space.", "Our own script averages the atoms' charges, and gives any maximum of the density on a bond between two like atoms of a non-metal or metalloid to those atoms.", "The values leave out spin–orbit coupling.", "The remaining notes are on the crystal's structure and ground state.", "Nearly all the compounds of At from which the hull is built are copies of like elements' compounds, so a missing competing phase is likelier than usual.", "Few compounds of Pa have been made, so a missing competing phase is likelier than usual.", "Spin–orbit coupling, left out unless a result names it, is strong in At. In our r²SCAN tests it raised four astatides' formation energies by 0.2 eV per At atom, lowered KAtF₄'s by as much, and narrowed the astatides' gaps by up to 0.9 eV.", "A partly filled 5f shell has several states in r²SCAN, and a calculation can end in one that is up to 0.1 eV per atom above the lowest, with another gap and another ranking of the magnetic orders.", "With moments on an open 5f shell, the gap in r²SCAN+rVV10 was typically one to two thirds of HSE06's in our tests, both without spin–orbit coupling, which may narrow them.", "With spin–orbit coupling a gap in r²SCAN+rVV10 is usually too narrow, so it needn't be nearer the real one than the gap without.", "r²SCAN+rVV10 can choose the wrong magnetic order, or give one to a crystal that really has none."], "caution": "The crystal's structure or ground state is in some doubt; see the notes after the results.", "structure": {"cell": {"a": 12.08}, "sites": [["Rb", "8c", 0.25, 0.25, 0.25], ["Pa", "4a", 0, 0, 0], ["At", "24e", 0.2574, 0, 0]], "relaxed_in": "r²SCAN+rVV10", "starting_structure": "a guess, made by putting other elements into another crystal's structure, with its cell estimated from like compounds, by learned potentials and a fit to DFT's volumes"}, "values": {"mean_charges_e": {"Rb": 0.87, "Pa": 1.95, "At": -0.62}, "mean_basin_volumes_Å3": {"Rb": 34.8, "Pa": 23.1, "At": 58.0}}, "ground_state": {"method": "r²SCAN+rVV10", "program": "our DFT code", "energy_above_hull_meV_per_atom": 0, "magnetic_order": "antiferromagnetic"}, "notes_on_the_results": {"notes": ["The remaining notes are on the crystal's structure and ground state.", "The ground state's moments on protactinium are the spins alone, without the orbital moments that spin–orbit coupling brings. The real moments on protactinium, and their order, may be quite different, or they may vanish.", "The spins lie 8.5 Å or more apart and hardly couple, so they would be paramagnetic at all but the lowest temperatures.", "The ground state's band edges weren't searched for again with spin–orbit coupling, so its gap with that may be too wide."]}, "run_times": {"this_property": ["Our DFT code, r²SCAN+rVV10 single point with Bader charges (18 atoms, 54 k-points, spin-polarised): 85 s on 16 vCPUs (Intel Xeon)."]}}